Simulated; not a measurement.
{"series": "Adsorption of the halogens on bare α-Al₂O₃(0001)", "what_changes": "the halogen", "about": "These values are gathered from the members' own records, and the series may have further members that aren't given here. A pair of members is compared in the methods that have both. The methods disagree on it if two put it in opposite orders, each by more than any stated margin, and it's otherwise too close to tell if one is within that margin. Signs are counted likewise. A percentage is null where the mean size is within the margin. Agreement between methods doesn't show that they're right.", "quantities": [{"quantity": "adsorption energy, in eV", "methods_and_checks": ["Plane-wave PAW DFT, with one adsorbate in a periodic slab's cell. A learned potential proposed the poses, r²SCAN+rVV10 relaxed the best, and the other functionals took its lowest structure, which they relaxed again on metals and left as it was elsewhere, so another form may be lower in them. Each value is for the lowest structure found in which the adsorbate stays whole, counted from the clean slab and the free adsorbate, and is negative for binding. A member that reacted in every start, or in effect in its lowest structure, is missing. Reactions weren't searched for and no barrier was calculated, so a member with no remark on a lower product may be only metastable too. Members can also differ in their cell, as each one's coverage shows, and unlike surfaces in their slab's thickness and in how fully they're ended."], "members": [{"member": "Cl2", "note": "0.7 per nm²; Cl bonded to the surface's Al at 2.36 Å; the search also met a lower product of a reaction, at -0.97 eV in r²SCAN+rVV10; its class is unchecked against measurements", "r²SCAN+rVV10": -0.67, "rev-vdW-DF2": -0.64, "RPBE-D3": -0.59, "HSE06-D3": -0.56, "ωB97M-V": -0.37}, {"member": "Br2", "note": "0.7 per nm²; Br bonded to the surface's Al at 2.51 Å; its class is unchecked against measurements", "r²SCAN+rVV10": -0.77, "rev-vdW-DF2": -0.73, "RPBE-D3": -0.72, "HSE06-D3": -0.73, "ωB97M-V": -0.48}], "agreement": {"margin": 0.05, "all methods": {"on_each_member's_sign": {"agree": 2, "disagree": 0}, "on_each_pair's_order": {"agree": 1, "disagree": 0}}, "rev-vdW-DF2 against r²SCAN+rVV10": {"on_each_member's_sign": {"agree": 2, "disagree": 0}, "on_each_pair's_order": {"agree": 1, "disagree": 0}, "mean_difference": 0.035, "mean_absolute_difference_as_percent_of_the_mean_size": 4.9, "mean_absolute_difference_in_changes_between_members_as_percent_of_their_mean_size": 10.0}, "RPBE-D3 against r²SCAN+rVV10": {"on_each_member's_sign": {"agree": 2, "disagree": 0}, "on_each_pair's_order": {"agree": 1, "disagree": 0}, "mean_difference": 0.065, "mean_absolute_difference_as_percent_of_the_mean_size": 9.0, "mean_absolute_difference_in_changes_between_members_as_percent_of_their_mean_size": 30.0}, "HSE06-D3 against r²SCAN+rVV10": {"on_each_member's_sign": {"agree": 2, "disagree": 0}, "on_each_pair's_order": {"agree": 1, "disagree": 0}, "mean_difference": 0.075, "mean_absolute_difference_as_percent_of_the_mean_size": 10.4, "mean_absolute_difference_in_changes_between_members_as_percent_of_their_mean_size": 70.0}, "ωB97M-V against r²SCAN+rVV10": {"on_each_member's_sign": {"agree": 2, "disagree": 0}, "on_each_pair's_order": {"agree": 1, "disagree": 0}, "mean_difference": 0.295, "mean_absolute_difference_as_percent_of_the_mean_size": 41.0, "mean_absolute_difference_in_changes_between_members_as_percent_of_their_mean_size": 10.0}}}]}